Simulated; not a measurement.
{"material": "Fm-3m ScN(100) on Fm-3m MgS(100)", "family": "junctions of semiconductors and insulators", "design": {"substrate": "MgS", "film": "ScN", "fit": 1}, "method": "One abrupt interface between two stoichiometric slabs in vacuum, at 0 K, with the film strained to the substrate. Indices are on the axes of each space group's standard setting. Each crystal was relaxed beforehand in r²SCAN+rVV10 in VASP. The learned potential PET-MAD ranked its faces and endings, and with D3 chose the arrangement, and but for magnetic metals and some other magnets set the film's thinning and inner displacements and each slab's far face, which DFT holds as they are. r²SCAN+rVV10 in our DFT code (PAW, 480 eV, dipole correction) relaxed up to 6 Å on each side of the interface, and the same atoms of each slab alone, for up to three pairs of endings. The values are those of the pair with the highest work of separation less the cost of its two cuts, which is the potential's less what the bare slabs gain in DFT. Band edges are those of the unstrained bulk crystals in HSE06, plus any spin–orbit shift from r²SCAN in VASP, lined up by the atoms' potentials in each slab's middle, and followed to the interface along any field there.", "check_against_measurements": {"summary": "The valence offsets were compared with published measurements on 103 pairs, whatever face was measured, and the conduction offsets on 40, many of them derived from measured gaps. They were 0.91 and 0.93 eV off (root mean square). Half of the valence offsets were within 0.38 eV, but 19 missed by over 1 eV, and the worst by 3.9 eV. Sorted afterwards, those with a face that is said to be made neutral by a partly filled plane, or with a warning of a field, did no better than predicting no change, and those with a gap of over 6 eV were about 1.2 eV off. The work and the dipole are unchecked. About a fifth of the library was added after this comparison: most of its magnets, ordered alloys and semimetals, every crystal of over 24 atoms, and those with Pr, Nd or a noble gas.", "properties": {"valence offset": {"bar": "missed, with a mean error in a change of 0.92 eV, against a bar of 0.35 and 1.76 for predicting no change", "least_change_taken_as_resolved": "0.95 eV"}, "conduction offset": {"bar": "missed, with a mean error in a change of 0.70 eV, against a bar of 0.35 and 1.42 for predicting no change", "least_change_taken_as_resolved": "0.95 eV"}}}, "known_limit": "Our DFT code often warns that a k-mesh, which is shifted off Γ, lacks the crystal's symmetry. For 107 bulk crystals with that warning, the HSE06 gaps were within 0.1 eV of VASP's. Its effect on the slabs is untested.", "warnings": ["Nothing tests how far the two crystals would react in time, or whether this interface could be grown. Other faces, endings or oxygen contents can give very different values."], "substrate": {"formula": "MgS", "space_group": "Fm-3m", "lattice_lengths_A": [5.18, 5.18, 5.18], "face": "(100)", "cells_in_the_ending": 1, "outer_planes_before_relaxing": "MgS, MgS at 2.6 Å", "on_the_relaxed_bare_face": "each element's outermost atom lies at a depth of 0.0 Å for S and 0.2 Å for Mg", "hse06_gap_eV": 3.83, "r2scan_rvv10_gap_without_spin_orbit_coupling_eV": 3.46, "spin_orbit_coupling_included": false, "bare_ionisation_energy_eV": 6.0, "bare_electron_affinity_eV": 2.17}, "film": {"formula": "ScN", "space_group": "Fm-3m", "lattice_lengths_A": [4.503, 4.503, 4.503], "face": "(100)", "cells_in_the_ending": 1, "outer_planes_before_relaxing": "ScN, ScN at 2.3 Å", "on_the_relaxed_bare_face": "each element's outermost atom lies at a depth of 0.0 Å for N and 0.0 Å for Sc", "note": "The lattice lengths are the unstrained crystal's, and the bare levels the strained film's.", "hse06_gap_eV": 0.92, "r2scan_rvv10_gap_without_spin_orbit_coupling_eV": 0.32, "spin_orbit_coupling_included": false, "bare_ionisation_energy_eV": 4.51, "bare_electron_affinity_eV": 3.58}, "fit": "5 cells of ScN(100) on 4 of MgS(100), with [031] along [011], in 53.7 Å² and 156 atoms; the film is strained by +2.9% and +2.9% in the plane and −1.0% along its normal", "values": {"valence_offset_eV": 0.87, "conduction_offset_eV": -2.04, "work_of_separation_J_per_m2": 0.56, "shortest_distance_across_A": 2.18, "interface_dipole_eV": -0.62, "alignment": "straddling (type I), with the lower conduction edge in ScN and the higher valence edge in ScN"}, "standard_errors": {}, "definitions": {"valence_offset_eV": "The film's valence edge less the substrate's.", "conduction_offset_eV": "The film's conduction edge less the substrate's.", "work_of_separation_J_per_m2": "The energy to part the interface into two relaxed slabs, with the film still strained.", "shortest_distance_across_A": "The shortest distance between an atom of the substrate and one of the film.", "interface_dipole_eV": "How far joining raises the film's levels against the substrate's, from where a common vacuum level puts them."}, "search": ["the learned potential PET-MAD, with D3's dispersion, relaxed 32 placings, and has a work of separation of 0.77 J/m² for this one", "MgS ends, before relaxing and in one cell of its face, in MgS, MgS at 2.6 Å", "ScN ends, before relaxing and in one cell of its face, in ScN, ScN at 2.3 Å"], "other_endings": [], "bonding": "shortest distance across 2.18 Å (N–Mg, the film's atom first); contacts within 1.17 times their covalent radii and 0.7 Å of both atoms' shortest: N–Mg 1.9 per nm² at 2.18 Å, Sc–S 7.5 per nm² at 3.07–3.10 Å, Sc–Mg 9.3 per nm² at 3.33–3.56 Å", "structure": {"cell_A": [[7.326, 0.0, 0.0], [0.0, 7.326, 0.0], [0.0, 0.0, 51.84]], "symbols": "Mg S Mg S Mg S Mg S Mg S Mg S Mg S Mg S Mg S Mg S Mg S Mg S Mg S Mg S Mg S Mg S Mg S Mg S Mg S Mg S Mg S Mg S Mg S Mg S Mg S Mg S Mg S Mg S Sc N Sc N Sc N Sc N Sc N Sc N Sc N Sc N Sc N Sc N Sc N Sc N Sc N Sc N Sc N Sc N Sc N Sc N Sc N Sc N Sc N Sc N Sc N Sc N Sc N Sc N Sc N Sc N Sc N Sc N Sc N Sc N Sc N Sc N Sc N Sc N Sc N Sc N Sc N Sc N Sc N Sc N Sc N Sc N Sc N Sc N Sc N Sc N Sc N Sc N", "substrate_atoms": 56, "positions_from_the_learned_potential_A": [[3.66, 3.66, 6.89], [1.83, 1.83, 6.71], [1.83, 1.83, 9.32], [7.33, 3.66, 9.4], [0.0, 0.0, 11.96], [1.83, 1.83, 11.96], [1.83, 1.83, 14.55], [3.66, 0.0, 14.55], [0.0, 0.0, 17.14], [1.83, 1.83, 17.14], [1.89, 1.85, 19.74], [0.0, 0.0, 19.7], [0.01, 0.01, 22.12], [1.92, 1.73, 22.42], [3.66, 7.32, 6.89], [1.83, 5.49, 6.71], [1.83, 5.49, 9.32], [7.33, 7.32, 9.4], [0.0, 3.66, 11.96], [1.83, 5.49, 11.96], [1.83, 5.49, 14.55], [3.66, 3.66, 14.55], [0.0, 3.66, 17.14], [1.83, 5.49, 17.14], [1.85, 5.44, 19.74], [0.0, 3.66, 19.71], [7.31, 3.68, 22.17], [1.74, 5.41, 22.41], [7.32, 3.66, 6.89], [5.49, 1.83, 6.71], [5.49, 1.83, 9.32], [3.66, 3.66, 9.4], [3.66, 0.0, 11.96], [5.49, 1.83, 11.96], [5.49, 1.83, 14.55], [7.33, 0.0, 14.55], [3.66, 0.0, 17.14], [5.49, 1.83, 17.14], [5.48, 1.89, 19.74], [3.66, 0.0, 19.71], [3.67, 0.0, 22.17], [5.59, 1.92, 22.43], [7.32, 7.32, 6.89], [5.49, 5.49, 6.71], [5.49, 5.49, 9.32], [3.66, 7.32, 9.4], [3.66, 3.66, 11.96], [5.49, 5.49, 11.96], [5.49, 5.49, 14.55], [7.33, 3.66, 14.55], [3.66, 3.66, 17.14], [5.49, 5.49, 17.14], [5.44, 5.48, 19.74], [3.67, 3.66, 19.78], [3.65, 3.65, 22.87], [5.41, 5.59, 22.41], [6.57, 5.1, 45.1], [7.3, 7.29, 45.13], [7.3, 7.3, 42.97], [6.57, 5.1, 42.98], [6.57, 5.1, 40.77], [7.3, 7.3, 40.77], [7.3, 7.3, 38.54], [6.57, 5.1, 38.54], [6.57, 5.1, 36.31], [7.3, 7.3, 36.31], [7.3, 7.3, 34.08], [6.57, 5.1, 34.08], [6.57, 5.1, 31.85], [7.3, 7.3, 31.85], [7.3, 7.29, 29.67], [6.57, 5.09, 29.67], [6.56, 5.07, 27.47], [7.3, 7.29, 27.48], [7.3, 7.28, 25.42], [6.64, 5.09, 25.35], [0.71, 2.16, 45.1], [1.44, 4.36, 45.13], [1.44, 4.36, 42.97], [0.71, 2.17, 42.98], [0.71, 2.17, 40.77], [1.44, 4.37, 40.77], [1.44, 4.37, 38.54], [0.71, 2.17, 38.54], [0.71, 2.17, 36.31], [1.44, 4.37, 36.31], [1.44, 4.37, 34.08], [0.71, 2.17, 34.08], [0.71, 2.17, 31.85], [1.44, 4.37, 31.85], [1.45, 4.36, 29.66], [0.71, 2.18, 29.67], [0.72, 2.19, 27.47], [1.47, 4.37, 27.44], [1.4, 4.44, 25.28], [0.63, 2.17, 25.36], [3.64, 3.63, 45.1], [4.37, 5.83, 45.13], [4.37, 5.83, 42.97], [3.64, 3.63, 42.98], [3.64, 3.63, 40.77], [4.37, 5.83, 40.77], [4.37, 5.83, 38.54], [3.64, 3.63, 38.54], [3.64, 3.63, 36.31], [4.37, 5.83, 36.31], [4.37, 5.83, 34.08], [3.64, 3.63, 34.08], [3.64, 3.63, 31.85], [4.37, 5.83, 31.85], [4.37, 5.82, 29.66], [3.64, 3.63, 29.65], [3.64, 3.63, 27.41], [4.37, 5.8, 27.44], [4.45, 5.87, 25.28], [3.64, 3.65, 25.09], [5.1, 0.7, 45.1], [5.83, 2.9, 45.13], [5.84, 2.9, 42.97], [5.1, 0.7, 42.98], [5.1, 0.7, 40.77], [5.84, 2.9, 40.77], [5.84, 2.9, 38.54], [5.1, 0.7, 38.54], [5.1, 0.7, 36.31], [5.84, 2.9, 36.31], [5.84, 2.9, 34.08], [5.1, 0.7, 34.08], [5.1, 0.7, 31.85], [5.84, 2.9, 31.85], [5.83, 2.9, 29.66], [5.1, 0.7, 29.67], [5.08, 0.71, 27.47], [5.8, 2.9, 27.44], [5.88, 2.82, 25.27], [5.08, 0.63, 25.35], [2.17, 6.56, 45.1], [2.9, 1.43, 45.13], [2.91, 1.43, 42.97], [2.17, 6.56, 42.98], [2.17, 6.56, 40.77], [2.9, 1.43, 40.77], [2.9, 1.43, 38.54], [2.17, 6.56, 38.54], [2.17, 6.56, 36.31], [2.9, 1.43, 36.31], [2.9, 1.43, 34.08], [2.17, 6.56, 34.08], [2.17, 6.56, 31.85], [2.9, 1.43, 31.85], [2.9, 1.44, 29.66], [2.18, 6.57, 29.67], [2.2, 6.55, 27.47], [2.9, 1.47, 27.44], [2.83, 1.39, 25.28], [2.17, 6.64, 25.36]], "relaxed_positions_A": [[3.66, 3.66, 6.89], [1.83, 1.83, 6.71], [1.83, 1.83, 9.32], [7.33, 3.66, 9.4], [0.0, 0.0, 11.96], [1.83, 1.83, 11.96], [1.83, 1.83, 14.55], [3.66, 0.0, 14.55], [0.0, 0.0, 17.14], [1.83, 1.83, 17.14], [1.88, 1.85, 19.77], [-0.0, -0.0, 19.7], [0.0, 0.0, 22.13], [1.91, 1.74, 22.42], [3.66, 7.32, 6.89], [1.83, 5.49, 6.71], [1.83, 5.49, 9.32], [7.33, 7.32, 9.4], [0.0, 3.66, 11.96], [1.83, 5.49, 11.96], [1.83, 5.49, 14.55], [3.66, 3.66, 14.55], [0.0, 3.66, 17.14], [1.83, 5.49, 17.14], [1.86, 5.44, 19.77], [-0.0, 3.66, 19.71], [7.31, 3.67, 22.19], [1.74, 5.41, 22.42], [7.32, 3.66, 6.89], [5.49, 1.83, 6.71], [5.49, 1.83, 9.32], [3.66, 3.66, 9.4], [3.66, 0.0, 11.96], [5.49, 1.83, 11.96], [5.49, 1.83, 14.55], [7.33, 0.0, 14.55], [3.66, 0.0, 17.14], [5.49, 1.83, 17.14], [5.47, 1.88, 19.77], [3.66, -0.0, 19.71], [3.67, 0.0, 22.19], [5.58, 1.91, 22.42], [7.32, 7.32, 6.89], [5.49, 5.49, 6.71], [5.49, 5.49, 9.32], [3.66, 7.32, 9.4], [3.66, 3.66, 11.96], [5.49, 5.49, 11.96], [5.49, 5.49, 14.55], [7.33, 3.66, 14.55], [3.66, 3.66, 17.14], [5.49, 5.49, 17.14], [5.44, 5.47, 19.77], [3.66, 3.66, 19.73], [3.65, 3.65, 22.96], [5.41, 5.58, 22.42], [6.57, 5.1, 45.19], [7.3, 7.3, 45.22], [7.31, 7.3, 43.05], [6.57, 5.1, 43.07], [6.57, 5.1, 40.85], [7.3, 7.3, 40.85], [7.3, 7.3, 38.62], [6.57, 5.1, 38.62], [6.57, 5.1, 36.4], [7.3, 7.3, 36.4], [7.3, 7.3, 34.17], [6.57, 5.1, 34.17], [6.57, 5.1, 31.94], [7.3, 7.3, 31.94], [7.3, 7.3, 29.74], [6.58, 5.09, 29.74], [6.56, 5.08, 27.53], [7.3, 7.3, 27.53], [7.31, 7.3, 25.46], [6.64, 5.09, 25.4], [0.71, 2.17, 45.19], [1.44, 4.37, 45.22], [1.45, 4.37, 43.05], [0.71, 2.17, 43.07], [0.71, 2.17, 40.85], [1.44, 4.37, 40.85], [1.44, 4.37, 38.62], [0.71, 2.17, 38.62], [0.71, 2.17, 36.4], [1.44, 4.37, 36.4], [1.44, 4.37, 34.17], [0.71, 2.17, 34.17], [0.71, 2.17, 31.94], [1.44, 4.37, 31.94], [1.45, 4.37, 29.73], [0.71, 2.18, 29.74], [0.72, 2.19, 27.53], [1.48, 4.37, 27.5], [1.41, 4.44, 25.34], [0.65, 2.18, 25.41], [3.64, 3.63, 45.19], [4.37, 5.83, 45.22], [4.38, 5.83, 43.05], [3.64, 3.64, 43.07], [3.64, 3.64, 40.85], [4.37, 5.83, 40.85], [4.37, 5.83, 38.62], [3.64, 3.64, 38.62], [3.64, 3.64, 36.4], [4.37, 5.83, 36.4], [4.37, 5.83, 34.17], [3.64, 3.64, 34.17], [3.64, 3.64, 31.94], [4.37, 5.83, 31.94], [4.38, 5.83, 29.73], [3.64, 3.64, 29.71], [3.64, 3.64, 27.48], [4.38, 5.8, 27.5], [4.44, 5.87, 25.34], [3.64, 3.64, 25.14], [5.11, 0.7, 45.19], [5.84, 2.9, 45.22], [5.84, 2.9, 43.05], [5.11, 0.7, 43.07], [5.11, 0.71, 40.85], [5.84, 2.9, 40.85], [5.84, 2.9, 38.62], [5.11, 0.71, 38.62], [5.11, 0.71, 36.4], [5.84, 2.9, 36.4], [5.84, 2.9, 34.17], [5.11, 0.71, 34.17], [5.11, 0.71, 31.94], [5.84, 2.9, 31.94], [5.84, 2.9, 29.73], [5.1, 0.7, 29.74], [5.09, 0.72, 27.53], [5.81, 2.9, 27.5], [5.88, 2.83, 25.34], [5.1, 0.64, 25.4], [2.18, 6.56, 45.19], [2.91, 1.44, 45.22], [2.91, 1.44, 43.05], [2.18, 6.57, 43.07], [2.18, 6.57, 40.85], [2.91, 1.44, 40.85], [2.91, 1.44, 38.62], [2.18, 6.57, 38.62], [2.18, 6.57, 36.4], [2.91, 1.44, 36.4], [2.91, 1.44, 34.17], [2.18, 6.57, 34.17], [2.18, 6.57, 31.94], [2.91, 1.44, 31.94], [2.91, 1.44, 29.73], [2.18, 6.57, 29.74], [2.2, 6.56, 27.53], [2.9, 1.47, 27.5], [2.84, 1.4, 25.34], [2.18, 6.63, 25.41]], "largest_force_eV_per_A": 0.074}, "run_times": ["structure search with the learned potential PET-MAD and D3 (156 atoms): 142 s on 16 vCPUs (AMD EPYC).", "r²SCAN+rVV10 potentials and edges of a bulk crystal in our DFT code, 2 runs (2 atoms): 3 s each on 16 vCPUs (AMD EPYC).", "HSE06 band edges of a bulk crystal in our DFT code, 2 runs (2 atoms): 4 s each on 16 vCPUs (AMD EPYC).", "r²SCAN+rVV10 relaxation of a slab in our DFT code, 3 runs (56 to 156 atoms): 25 to 268 s each on 16 vCPUs (AMD EPYC, Intel Xeon).", "r²SCAN+rVV10 single point of a slab in our DFT code, 3 runs (56 to 156 atoms): 29 to 205 s each on 16 vCPUs (AMD EPYC, Intel Xeon)."]}